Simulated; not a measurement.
{"title": "F dissolved in NiSi, between its sites and at its vacancies", "series": ["F in silicides, at vacancies", "F in silicides, between the sites", "Light impurities in NiSi, at Ni vacancies", "Light impurities in NiSi, at Si vacancies", "Light impurities in NiSi, between the sites"], "method": "Plane-wave PAW DFT in VASP 6.6.1, in a neutral periodic cell of the ideal crystal, of fixed size, with no spin–orbit coupling. The supercells have no spin, though PBEsol tested the guest's main structures for a moment. The learned potentials PET-MAD-S 1.6 and PET-OMAD-S 1.0 proposed structures and shaped the optimiser's steps, and give none of the values. r²SCAN relaxed them with quicker settings: a coarse 2×2×2 k-mesh, a smearing of 0.2 eV, a cutoff of 400 eV, and softer PAW datasets, some with fewer semicore shells. Those also gave the guest's force constants, by central differences with the host held still. Its final energies are single points at 500 eV, with the recommended or harder datasets, on a 5×5×5 mesh in the coarse mesh's density (Harris's energy), extrapolated from a smearing of 0.1 eV to none. For those each structure was given any symmetry that it had within 0.1 Å, and stretched to those datasets' lattice, which was relaxed at 800 eV. r²SCAN+rVV10, PBEsol and RPBE gave single points at those structures on the coarse mesh, stretched to each one's own lattice (for r²SCAN+rVV10 only to first order, by the pressure), and take r²SCAN's correction for the mesh and its force constants. Each relaxed its own gases and elements.", "search": "Each potential relaxed the guest from starts all over the crystal and within 2.8 Å of each vacancy, and shook the lowest forms. Forms with a neighbour of another element in the vacancy, and the guest at that neighbour's site, were also sought. r²SCAN screened the unlike low ones by single points, and relaxed the likeliest. A lower form can be missed, and the guest meets no other defect or guest. Twenty random cases were searched again, harder and from another seed but with the same potentials. They gave no lower interstitial, and one trap that was 0.04 eV lower. ", "definitions": "A solution energy is that of putting one guest atom in the crystal, in the lowest form found, and is positive where that costs energy. It's static unless it has the zero-point energies, of the guest and the gas alone. At a vacancy the guest may take the empty site or lie beside it, and the removed atom joins its own pure element (face-centred cubic Ni; diamond-cubic Si), so those energies are lower in a crystal that is poor in that element, and the sites are not for one equilibrium. A binding energy is that gained when an interstitial guest meets a vacancy that is already there. A solubility is the guests per host atom in equilibrium with 1 bar of each named gas, for an ideal gas and guests that don't meet. Above about −2 it only says how far the guest's activity must fall for the solution to be dilute, and any compound that the guest forms with the host would cap it. Values at a temperature count the guest's own harmonic vibrations and its equivalent places, but not the host's vibrations, expansion, melting or changes of phase, which can be worth a decade or two. A relaxation volume is the defect's swelling of the crystal at a fixed shape: the rise in the cell's pressure times its volume, over the bulk modulus for an even scaling of the perfect crystal. A free crystal's can differ much where the crystal is anisotropic or its atoms shift under pressure, and a small one even in sign. The strain energy is roughly what the even swelling would release, and hasn't been taken off.", "known_errors": "We found no sound measurement for this sort of guest and host, so these values are unchecked. In tests, a still finer mesh moved solution and binding energies by up to 0.07 eV (6%) in eight cases, harder datasets at 600 eV by up to 0.04 eV (1%) in six, and a self-consistent density moved five solution energies by up to 0.03 eV (1%). Seventeen metals' vacancies were within 3% of a second program's. The fine mesh's own correction can be 0.6 eV (20 to 60%), so the other methods, which borrow it, aren't wholly independent. The cell's size wasn't tested. Relaxation volumes come from the coarse mesh, and were up to 12% off for five interstitials, and probably about 20% for copper's vacancy, though one doubtful test gave 50%.", "host": {"name": "NiSi", "structure": "MnP type", "space_group": "Pnma (62)", "r²SCAN lattice constants, Å": [5.109, 3.343, 5.572], "r²SCAN bulk modulus, under a uniform stretch with no relaxation, GPa": 191, "supercell": "96 sites, about 11 Å or more from their images", "formation energy, eV per atom": {"r²SCAN": -0.48, "r²SCAN+rVV10": -0.49, "PBEsol": -0.59, "RPBE": -0.47}, "r²SCAN mean Bader charges, e": {"Ni": -0.55, "Si": 0.55}}, "forms": {"as an interstitial": {"solution energy, eV": {"from F₂ gas": {"static": {"r²SCAN": 0.55, "r²SCAN+rVV10": 0.53, "PBEsol": 0.85, "RPBE": 0.85}, "with zero-point energies": {"r²SCAN": 0.58, "r²SCAN+rVV10": 0.56, "PBEsol": 0.89, "RPBE": 0.88}}, "from HF, leaving H₂": {"static": {"r²SCAN": 3.37, "r²SCAN+rVV10": 3.35, "PBEsol": 3.65, "RPBE": 3.54}, "with zero-point energies": {"r²SCAN": 3.32, "r²SCAN+rVV10": 3.3, "PBEsol": 3.6, "RPBE": 3.5}}}, "agreement": "r²SCAN, r²SCAN+rVV10, PBEsol and RPBE put the static solution energy from F₂ gas from 0.53 to 0.85 eV, a spread of 58% of r²SCAN's value.", "log₁₀ of the solubility in this form": {"under F₂": {"100 °C": {"r²SCAN": -12.0, "r²SCAN+rVV10": -11.8, "PBEsol": -16.1, "RPBE": -16.1}, "400 °C": {"r²SCAN": -8.5, "r²SCAN+rVV10": -8.3, "PBEsol": -10.8, "RPBE": -10.8}, "800 °C": {"r²SCAN": -6.7, "r²SCAN+rVV10": -6.7, "PBEsol": -8.2, "RPBE": -8.2}}, "under HF and H₂": {"100 °C": {"r²SCAN": -49.4, "r²SCAN+rVV10": -49.1, "PBEsol": -53.2, "RPBE": -51.8}, "400 °C": {"r²SCAN": -29.3, "r²SCAN+rVV10": -29.2, "PBEsol": -31.5, "RPBE": -30.7}, "800 °C": {"r²SCAN": -19.9, "r²SCAN+rVV10": -19.8, "PBEsol": -21.3, "RPBE": -20.8}}}, "r²SCAN's lowest form": {"form": "The guest lies 0.78 Å from the nearest site, which is one of Si. Site with no atom of its own within 0.7 Å: Si (0.8 Å from the guest). An atom of Si (1.6 Å from the guest) lies off the sites, or shares one.", "guest's nearest atoms' distances, Å": {"Si": [1.64], "Ni": [2.0, 2.12]}, "guest's Bader charge, e": -0.91, "guest's Bader volume, Å³": 8.9, "quanta of the guest's vibrations, meV": [23, 34, 77], "relaxation volume, Å³": 14.6, "strain energy of the fixed cell, eV": 0.11, "atoms around the guest (x y z from it, Å)": "Si -0.03 -1.36 -0.91; Ni 1.21 1.31 0.90; Ni -1.66 1.30 0.16; Si -0.65 1.18 2.32; Si 1.94 1.14 -1.48; Ni 1.06 -2.45 0.78; Si 0.08 2.77 -0.50; Ni -1.72 -0.72 -2.17; Si -2.50 -0.57 1.30; Ni -1.67 -2.38 0.09; Ni 0.95 -0.60 -2.77; Si 2.60 -0.60 1.35; Ni 0.93 -0.57 2.86; Si -0.65 -2.27 2.26; Si 2.03 -2.29 -1.51"}, "other low forms": [{"static energy over that form, eV": {"r²SCAN": 0.08, "r²SCAN+rVV10": 0.08, "PBEsol": 0.15, "RPBE": 0.12}, "in r²SCAN": {"form": "The guest lies 1.02 Å from the nearest site, which is one of Si.", "guest's nearest atoms' distances, Å": {"Si": [1.68], "Ni": [2.01, 2.15, 2.15]}, "guest's Bader charge, e": -0.91, "guest's Bader volume, Å³": 8.9, "quanta of the guest's vibrations, meV": [27, 43, 63], "relaxation volume, Å³": 14.6, "strain energy of the fixed cell, eV": 0.11, "atoms around the guest (x y z from it, Å)": "Si 1.67 0.00 0.10; Ni -0.78 0.00 -1.85; Ni -0.67 -1.90 0.76; Ni -0.67 1.90 0.76; Si -1.59 0.00 1.98; Ni 1.92 0.00 -2.18; Si -2.27 -1.70 -0.91; Si -2.27 1.70 -0.91; Ni 2.03 -1.77 1.36; Ni 2.03 1.77 1.36; Si 0.31 -1.69 -2.80; Si 0.31 1.69 -2.80; Si 0.30 -1.69 2.85; Si 0.30 1.69 2.85; Si 1.02 -3.35 0.03; Si 1.02 3.35 0.03"}}, {"static energy over that form, eV": {"r²SCAN": 0.15, "r²SCAN+rVV10": 0.14, "PBEsol": 0.18, "RPBE": 0.15}, "in r²SCAN": {"form": "The guest is on a site of Si, 0.64 Å from its centre. An atom of Si (1.7 Å from the guest) lies off the sites, or shares one.", "guest's nearest atoms' distances, Å": {"Si": [1.68], "Ni": [2.04, 2.12]}, "guest's Bader charge, e": -0.91, "guest's Bader volume, Å³": 9.1, "quanta of the guest's vibrations, meV": [22, 35, 65], "relaxation volume, Å³": 13.1, "strain energy of the fixed cell, eV": 0.09, "atoms around the guest (x y z from it, Å)": "Si -0.01 0.00 1.68; Ni 1.64 0.00 -1.21; Ni -1.23 0.00 -1.72; Ni 1.43 1.85 1.31; Ni 1.43 -1.85 1.31; Si -2.09 1.69 -0.32; Si -2.09 -1.69 -0.32; Si 0.52 1.65 -2.30; Si 0.52 -1.65 -2.30; Ni -1.22 1.84 1.96; Ni -1.22 -1.84 1.96; Si 2.36 0.00 2.42; Si -0.23 -3.32 0.56; Si -0.23 3.32 0.56; Si 3.05 1.66 -0.31; Si 3.05 -1.66 -0.31"}}]}, "at the Ni vacancy": {"lone vacancy's formation energy, eV": {"r²SCAN": 2.09, "r²SCAN+rVV10": 2.12, "PBEsol": 2.08, "RPBE": 1.93}, "solution energy, with the making of the vacancy, eV": {"from F₂ gas": {"static": {"r²SCAN": 0.78, "r²SCAN+rVV10": 0.75, "PBEsol": 0.91, "RPBE": 1.04}, "with zero-point energies": {"r²SCAN": 0.8, "r²SCAN+rVV10": 0.77, "PBEsol": 0.93, "RPBE": 1.06}}, "from HF, leaving H₂": {"static": {"r²SCAN": 3.61, "r²SCAN+rVV10": 3.57, "PBEsol": 3.71, "RPBE": 3.74}, "with zero-point energies": {"r²SCAN": 3.55, "r²SCAN+rVV10": 3.51, "PBEsol": 3.65, "RPBE": 3.68}}}, "binding energy, eV": {"static": {"r²SCAN": 1.85, "r²SCAN+rVV10": 1.9, "PBEsol": 2.03, "RPBE": 1.74}, "with zero-point energies": {"r²SCAN": 1.87, "r²SCAN+rVV10": 1.92, "PBEsol": 2.04, "RPBE": 1.75}}, "agreement": "r²SCAN, r²SCAN+rVV10, PBEsol and RPBE put the static binding energy from 1.74 to 2.03 eV, a spread of 16% of r²SCAN's value.", "log₁₀ of the vacancies per host atom that would trap half of the guests": {"100 °C": {"r²SCAN": -25.5, "r²SCAN+rVV10": -26.2, "PBEsol": -27.9, "RPBE": -24.0}, "400 °C": {"r²SCAN": -14.2, "r²SCAN+rVV10": -14.6, "PBEsol": -15.6, "RPBE": -13.4}, "800 °C": {"r²SCAN": -9.0, "r²SCAN+rVV10": -9.3, "PBEsol": -9.9, "RPBE": -8.5}}, "in r²SCAN": {"form": "The guest lies 1.05 Å from the nearest site, which is one of Ni. Site with no atom of its own within 0.7 Å: Ni (1.1 Å from the guest).", "guest's nearest atoms' distances, Å": {"Si": [1.81, 1.82]}, "guest's Bader charge, e": -0.99, "guest's Bader volume, Å³": 9.6, "quanta of the guest's vibrations, meV": [27, 39, 42], "relaxation volume, Å³": 4.5, "strain energy of the fixed cell, eV": 0.01, "atoms around the guest (x y z from it, Å)": "Si 1.14 1.38 -0.28; Si -1.02 -0.34 -1.47; Si 1.21 -2.13 -0.23; Si -1.57 1.33 1.63; Ni -2.59 -0.36 0.31; Ni 2.69 -0.37 0.30; Ni 0.16 1.34 -2.53; Si 1.64 -0.37 2.39; Si -1.53 -2.00 1.56; Ni 0.09 2.94 0.99; Ni 0.17 -2.02 -2.44; Si -0.77 2.97 -1.20; Ni -2.41 1.37 -1.81; Ni 0.15 1.33 3.11"}}, "at the Si vacancy": {"lone vacancy's formation energy, eV": {"r²SCAN": 1.69, "r²SCAN+rVV10": 1.82, "PBEsol": 2.12, "RPBE": 1.55}, "solution energy, with the making of the vacancy, eV": {"from F₂ gas": {"static": {"r²SCAN": -0.21, "r²SCAN+rVV10": -0.18, "PBEsol": 0.52, "RPBE": 0.24}, "with zero-point energies": {"r²SCAN": -0.19, "r²SCAN+rVV10": -0.17, "PBEsol": 0.54, "RPBE": 0.25}}, "from HF, leaving H₂": {"static": {"r²SCAN": 2.62, "r²SCAN+rVV10": 2.64, "PBEsol": 3.33, "RPBE": 2.93}, "with zero-point energies": {"r²SCAN": 2.55, "r²SCAN+rVV10": 2.57, "PBEsol": 3.26, "RPBE": 2.87}}}, "binding energy, eV": {"static": {"r²SCAN": 2.44, "r²SCAN+rVV10": 2.53, "PBEsol": 2.44, "RPBE": 2.16}, "with zero-point energies": {"r²SCAN": 2.46, "r²SCAN+rVV10": 2.55, "PBEsol": 2.47, "RPBE": 2.18}}, "agreement": "r²SCAN, r²SCAN+rVV10, PBEsol and RPBE put the static binding energy from 2.16 to 2.53 eV, a spread of 15% of r²SCAN's value.", "log₁₀ of the vacancies per host atom that would trap half of the guests": {"100 °C": {"r²SCAN": -33.3, "r²SCAN+rVV10": -34.5, "PBEsol": -33.4, "RPBE": -29.5}, "400 °C": {"r²SCAN": -18.6, "r²SCAN+rVV10": -19.2, "PBEsol": -18.6, "RPBE": -16.5}, "800 °C": {"r²SCAN": -11.7, "r²SCAN+rVV10": -12.1, "PBEsol": -11.8, "RPBE": -10.4}}, "in r²SCAN": {"form": "The guest is on a site of Si, 0.62 Å from its centre.", "guest's nearest atoms' distances, Å": {"Ni": [2.01, 2.12, 2.12]}, "guest's Bader charge, e": -0.74, "guest's Bader volume, Å³": 9.9, "quanta of the guest's vibrations, meV": [26, 28, 37], "relaxation volume, Å³": 0.9, "strain energy of the fixed cell, eV": 0.0, "atoms around the guest (x y z from it, Å)": "Ni -1.07 0.00 1.70; Ni -1.02 -1.75 -0.64; Ni -1.02 1.75 -0.64; Si -1.95 0.00 -1.88; Ni 1.64 -1.73 -1.30; Ni 1.64 1.73 -1.30; Ni 1.54 0.00 2.31; Si 2.39 -1.62 0.93; Si 2.39 1.62 0.93; Si -0.08 -1.68 -2.77; Si -0.08 1.68 -2.77; Si -2.66 -1.67 0.96; Si -2.66 1.67 0.96; Si -0.07 -1.67 2.84; Si -0.07 1.67 2.84; Si 0.62 -3.29 0.02; Si 0.62 3.29 0.02"}}}, "run_times": ["a perfect crystal, relaxed in r²SCAN in VASP, 4 runs (1 to 8 atoms): 64 to 976 s each on 32 vCPUs (AMD EPYC, Intel Xeon).", "a perfect crystal, relaxed in PBEsol in VASP, 3 runs (1 to 8 atoms): 35 to 882 s each on 32 vCPUs (AMD EPYC, Intel Xeon).", "a perfect crystal, relaxed in RPBE in VASP, 3 runs (1 to 8 atoms): 33 to 1,000 s each on 32 vCPUs (AMD EPYC, Intel Xeon).", "a perfect crystal, relaxed in r²SCAN+rVV10 in VASP, 3 runs (1 to 8 atoms): 77 to 1,468 s each on 32 vCPUs (AMD EPYC, Intel Xeon).", "a reference gas, relaxed in r²SCAN in VASP, with its vibrations, 3 runs (2 atoms): 197 to 355 s each on 16 vCPUs (AMD EPYC, Intel Xeon).", "a reference gas, relaxed in PBEsol in VASP, with its vibrations, 3 runs (2 atoms): 142 to 195 s each on 16 vCPUs (AMD EPYC, Intel Xeon).", "a reference gas, relaxed in RPBE in VASP, with its vibrations, 3 runs (2 atoms): 90 to 153 s each on 16 vCPUs (AMD EPYC).", "a reference gas, relaxed in r²SCAN+rVV10 in VASP, with its vibrations, 3 runs (2 atoms): 550 to 829 s each on 16 vCPUs (AMD EPYC).", "single points in r²SCAN and r²SCAN+rVV10 in VASP, with Bader charges by critic2, and r²SCAN's levels on the fine mesh, 14 runs (95 to 97 atoms): 2,291 to 4,247 s each on 32 vCPUs (AMD EPYC, Intel Xeon).", "a PBEsol single point in VASP, on the coarse mesh, 14 runs (95 to 97 atoms): 404 to 646 s each on 16 vCPUs (AMD EPYC, Intel Xeon).", "a RPBE single point in VASP, on the coarse mesh, 14 runs (95 to 97 atoms): 442 to 817 s each on 16 vCPUs (AMD EPYC, Intel Xeon).", "a search for forms and paths with the learned potential PET-MAD-S 1.6, which only proposes structures (97 atoms): 1,233 s on 8 vCPUs (Intel Xeon).", "a search for forms and paths with the learned potential PET-OMAD-S 1.0, which only proposes structures (97 atoms): 1,310 s on 8 vCPUs (Intel Xeon).", "the choice of the next runs, with any further paths from the learned potential PET-MAD-S 1.6, 10 runs: 2 to 26 s each on 4 vCPUs (AMD EPYC, Intel Xeon).", "a r²SCAN single point in VASP, to screen a proposed structure, 78 runs (95 to 97 atoms): 435 to 1,152 s each on 16 vCPUs (AMD EPYC, Intel Xeon).", "a r²SCAN relaxation in VASP, with the guest's force constants, 9 runs (96 to 97 atoms): 1,107 to 4,616 s each on 32 vCPUs (AMD EPYC, Intel Xeon).", "a r²SCAN search for a saddle in VASP, with the guest's force constants and a descent to its ends, 11 runs (97 atoms): 1,914 to 8,066 s each on 32 vCPUs (AMD EPYC, Intel Xeon).", "a r²SCAN search for a saddle in VASP, from an elastic band, with the guest's force constants and a descent to its ends (97 atoms): 3,194 s on 32 vCPUs (AMD EPYC).", "PBEsol single points in VASP, with and without spin, 4 runs (96 to 97 atoms): 898 to 1,257 s each on 16 vCPUs (AMD EPYC, Intel Xeon).", "a search for single sites' forms with the learned potential PET-MAD-S 1.6, which only proposes structures, 2 runs (95 atoms): 472 to 602 s each on 4 vCPUs (AMD EPYC).", "a search for single sites' forms with the learned potential PET-OMat-S 1.0, which only proposes structures, 2 runs (95 atoms): 325 to 388 s each on 4 vCPUs (AMD EPYC).", "a r²SCAN relaxation in VASP, 2 runs (95 atoms): 648 to 865 s each on 32 vCPUs (AMD EPYC).", "a search for the guest's forms at a vacancy with the learned potential PET-MAD-S 1.6, which only proposes structures, 4 runs (96 atoms): 291 to 515 s each on 8 vCPUs (AMD EPYC).", "a search for the guest's forms at a vacancy with the learned potential PET-OMAD-S 1.0, which only proposes structures, 2 runs (96 atoms): 138 to 193 s each on 8 vCPUs (AMD EPYC)."]}